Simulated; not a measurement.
{"formula": "Sr2As3", "space_group": "Pnna", "property": "plasma frequency and Fermi velocity", "method": {"name": "r²SCAN+rVV10", "program": "The DFT code and BoltzTraP2 26.3.1", "known_error": "In our tests on 28 metals, its plasma frequencies missed the measured ones by 13% in the median and were mostly too high, most of all in the magnets Fe and FeSn, at 1.7 and 2.6 times the measured."}, "notes": ["BoltzTraP2 interpolated the bands from 512 irreducible k-points. The sums over the Fermi surface are at 300 K, without spin–orbit coupling. The plasma frequency is Drude's, unscreened. All electrons are taken to have one mean free path λ, which isn't calculated. Correlations that make electrons heavier are left out."], "structure": {"cell": {"a": 14.237, "b": 6.162, "c": 6.093}, "sites": [["Sr", "4c", 0.25, 0, 0.0299], ["Sr", "4d", -0.0007, 0.25, 0.25], ["As", "4d", 0.415, 0.25, 0.25], ["As", "8e", 0.1647, 0.0371, 0.5453]], "relaxed_in": "r²SCAN+rVV10", "starting_structure": "a guess, made by putting other elements into another crystal's structure, and relaxing or resizing it with learned potentials"}, "values": {"plasma_frequency_eV": 3.06, "rms_fermi_velocity_1e5_m_per_s": 6.24, "resistivity_times_mean_free_path_1e-16_ohm_m2": 34.0, "lowest_plasma_frequency_eV": 0.88, "highest_plasma_frequency_eV": 3.73, "resistivity_times_mean_free_path_along_best_axis_1e-16_ohm_m2": 23.5, "resistivity_times_mean_free_path_along_worst_axis_1e-16_ohm_m2": 307}, "ground_state": {"method": "r²SCAN+rVV10", "program": "dft", "energy_above_hull_meV_per_atom": 56, "magnetic_order": "none"}, "notes_on_the_results": {"notes": ["The plasma frequency is 3.73 eV along b, 3.67 along c and 0.88 along a, with a root mean square of 3.06. On their own k-mesh, these sums have 0.25 states per eV and atom at the Fermi level.", "The resistivity times λ is 23.5 × 10⁻¹⁶ Ω m² along c, 23.5 along b and 307 along a, with a harmonic mean of 34.0.", "The remaining notes are on the crystal's structure and ground state.", "Another structure of this formula, one built by analogy with a form of Sr₂Sb₃, in space group P2_1/c, lies 54 meV per atom below the crystal."]}, "run_times": {"this_property": ["r²SCAN+rVV10 single point with band energies, 7 runs (20 atoms, 100 k-points): from 17 s (bands at 40 k-points) to 94 s (bands at 512 k-points) on 16 vCPUs, summing to 5.0 min.", "BoltzTraP2, band interpolation and Boltzmann transport, 4 runs (20 atoms): from 2 s (6 bands, 195 irreducible k-points) to 3 s (6 bands, 512 irreducible k-points) on 4 vCPUs (AMD EPYC), summing to 11 s.", "Together these used 80 vCPU-minutes."]}}